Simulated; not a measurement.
{"series": "Thermal ALD on Al₃Ti(110) from TiCl4", "what_changes": "the co-reactant", "about": "These values are gathered from the members' own records, and the series may have further members that aren't given here. A pair of members is compared in the methods that have both. The methods disagree on it if two put it in opposite orders, each by more than any stated margin, and it's otherwise too close to tell if one is within that margin. Signs are counted likewise. A percentage is null where the mean size is within the margin. Agreement between methods doesn't show that they're right.", "quantities": [{"quantity": "the width of the film's window of self-limited growth up to 400 °C, in K (25 for each temperature in it)", "methods_and_checks": ["Our own mean-field simulations of thermal ALD on one face of the film, every 25 °C from 50 to 650 °C, with rate constants from plane-wave DFT: rev-vdW-DF2's structures and vibrations, and each functional's single points. Doses are 10 Pa of the precursor for 2 s and 100 Pa of each co-reactant for 10 s. optB88-vdW is close kin to rev-vdW-DF2, and RPBE has no dispersion, which can give a molecule a false barrier to landing. The model has only the film's own surface and buries free carbon only where a quantity says so, so it can miss the decomposition that ends a real window. It assumes that by-products never return, so that an uphill cycle can run, that a dose of Si or B limits itself, and that just one layer of a compound film can react in a cycle, and mixes freely. It also assumes that H and a co-reactant's own species don't crowd the precursor's, though in DFT's layers they do. Many windows rest on that, so a note gives rev-vdW-DF2's value with shared crowding where it differs. Each cycle has its own list of steps, whose choice can change a carbon-bearing precursor's growth hundreds of times, and decide whether there is any. A full layer can jam, since a step's products need their whole size in it, which can give a false lack of growth. Growth can be very sensitive to those sizes: making one residue 7% smaller cut one cycle's a hundredfold, and giving fragments that differ only in H their own sizes, in place of one, moved some onsets by over 200 K, in several functionals alike. Growth counts as the film's where it's near its composition, the precursor doesn't go on depositing with its residues, and no one foreign solid stays favoured, with over one atom a nm² of its foreign elements on the face, through all the doses (in unlimited growth, the precursor's) of the last cycle, or of most of the last ones where they swing. One usually is after some dose, so a real film may be impure. Growth doesn't count as self-limited where a longer dose of the precursor, or of a co-reactant with Al or Zn, was found to raise the deposit steeply, to several layers. All four functionals put every checked deposition from a halide, a carbonyl or RuO4 too far uphill, by about half of its enthalpy's mean size, so a lack of growth, or etching, may be false even where they agree. This model missed our pass mark against published processes (70% of each outcome right, and temperatures within 50 K, better than guessing their median and 75% in order). So did an earlier version, whose cases guided its changes. It ran at its own doses, on flat faces, and is fitted to no case, but wasn't built blind to any. Growth counted, self-limited or not, at any temperature that the paper tried, unless one foreign solid stayed favoured. The figures are rev-vdW-DF2's. Its new cases are too few for a pass. Of 6 processes that grew the metal, it grew it in 3, but all of those are just old cases with one more dose. In 6 that grew an oxide or a nitride, it grew no metal, but nothing else either. For 7 precursors, its temperatures of decomposition were a mean 219 K from the published ones (42% of the absolute temperature; +162 K with its sign), or 120 K (23%; +40 K) if their carbon can become graphite, against 85 K for guessing their median. Many of the published ones are only upper bounds, and one is disputed. On the old cases, which are no test of the changes, it grew the metal in 19 of the 24 that did (RPBE in 4, and rev-vdW-DF2 in 2 if every adsorbate crowds every other), and wrongly in 3 of the 11 that didn't. It was off by 78 K (16%; +58 K) in 18 lowest reported temperatures of growth, against 47 K for guessing, and by 267 K (50%; +255 K) in 8 of decomposition, or 126 K (24%; +37 K) with graphite, against 86 K. Temperatures outside 50 to 650 °C count as those ends, and without graphite 9 of the 15 precursors didn't decompose below 650 °C. Most of the processes that grew the metal burn the ligands of Ru, Rh or Ir, and none confirms the model's growth from a chloride, or of a silicide or an aluminide. The model also missed our pass mark on published processes for Co, Cu, Ni, Pt, W and four nitrides, with no silicide or aluminide among them. They were listed beforehand, but the model was then changed after runs on closely related cycles, and a few weren't calculated. In rev-vdW-DF2 it grew the metal in 13 of 15 that did (7 if every adsorbate crowds every other, and 4 in RPBE), though two of those were only a Cu precursor's own decomposition. The count stayed at 13 until more of nitrogen's steps were added, which made it 14, but that came after these results had been seen, so the gain is no test. It grew the metal in just 2 of 12 more that had been set aside as poorer tests. It grew a conducting nitride in 2 of 10 that did, and only from 450 °C. Of 28 that gave an oxide, another nitride or nothing, it wrongly grew the conductor in 11 (4 with that crowding), and nothing in 14. With O₂ or O₃ as the only co-reactant, all 12 processes of Co, Cu, Ni and W really gave oxides, but it gave the metal in 7. It was off by a mean 122 K (23% of the absolute temperature; +89 K with its sign) in 11 lowest reported temperatures of growth, most of all on the nitrides, against 79 K for guessing their median. In 11 temperatures of decomposition, many only bounds and none on Cu or Ni, it was off by 264 K (51%; +264 K), or 135 K (26%; +84 K) with graphite, against 66 K. Those figures count as 650 °C the 2 that didn't grow below that, and the 7 that didn't decompose (1 with graphite)."], "members": [{"member": "Al(C2H5)3", "note": "TiCl3 leaves as fast as its vapour pressure in the model allows at 175 to 200 °C in rev-vdW-DF2; 200 to 275 °C in r²SCAN+rVV10; 225 to 250 °C in optB88-vdW. That rate is an upper bound, and the pressure can be several powers of ten off, so any etching, onset or end of growth there is unsure. At 150 °C in r²SCAN+rVV10 the cycles don't settle, but swing, and their mean is given. Such swings need the model's uniform layer, and may not be real. In rev-vdW-DF2 at 325 to 400 °C a dose converts or removes nearly all of the main solid in the one layer within reach, so with a deeper reach it might go on. Near or below the simulated amounts of C*, DFT's layers rebuild the face or react, so their saturation is unsure, and a real face may go on reacting.", "rev-vdW-DF2": 0.0, "r²SCAN+rVV10": 0.0, "optB88-vdW": 0.0, "RPBE": 0.0}, {"member": "Al(CH3)2Cl and then H2", "note": "No calculated solid limits how fast AlHCl2 can leave, so that volatility is assumed. TiCl3 leaves as fast as its vapour pressure in the model allows at 175 to 225 °C in rev-vdW-DF2; 200 to 275 °C in r²SCAN+rVV10; 225 to 300 °C in optB88-vdW. That rate is an upper bound, and the pressure can be several powers of ten off, so any etching, onset or end of growth there is unsure. In rev-vdW-DF2 at 275 to 400 °C a dose converts or removes nearly all of the main solid in the one layer within reach, so with a deeper reach it might go on. Near or below the simulated amounts of C*, DFT's layers rebuild the face or react, so their saturation is unsure, and a real face may go on reacting.", "rev-vdW-DF2": 0.0, "r²SCAN+rVV10": 0.0, "optB88-vdW": 0.0, "RPBE": 0.0}, {"member": "Al(CH3)3", "note": "TiCl3 leaves as fast as its vapour pressure in the model allows at 175 to 225 °C in rev-vdW-DF2; 200 to 275 °C in r²SCAN+rVV10; 225 to 275 °C in optB88-vdW. That rate is an upper bound, and the pressure can be several powers of ten off, so any etching, onset or end of growth there is unsure. Up to 400 °C the film is etched as TiCl3 in only some functionals (300 °C in r²SCAN+rVV10; 325 to 400 °C in optB88-vdW; 150 to 400 °C in RPBE), so that may be their error. At 150 °C that gas's vapour pressure is about 1e-7 Pa in rev-vdW-DF2, 1e-8 Pa in r²SCAN+rVV10, 1e-9 Pa in optB88-vdW and 1e9 Pa in RPBE. In rev-vdW-DF2 at 250 to 350 °C a dose converts or removes nearly all of the main solid in the one layer within reach, so with a deeper reach it might go on. Near or below the simulated amounts of C*, DFT's layers rebuild the face or react, so their saturation is unsure, and a real face may go on reacting.", "rev-vdW-DF2": 0.0, "r²SCAN+rVV10": 0.0, "optB88-vdW": 0.0, "RPBE": 0.0}, {"member": "Al(CH3)3 and then H2", "note": "TiCl3 leaves as fast as its vapour pressure in the model allows at 175 to 225 °C in rev-vdW-DF2; 200 to 275 °C in r²SCAN+rVV10; 225 to 275 °C in optB88-vdW. That rate is an upper bound, and the pressure can be several powers of ten off, so any etching, onset or end of growth there is unsure. In rev-vdW-DF2 at 250 to 400 °C a dose converts or removes nearly all of the main solid in the one layer within reach, so with a deeper reach it might go on. Near or below the simulated amounts of C*, DFT's layers rebuild the face or react, so their saturation is unsure, and a real face may go on reacting.", "rev-vdW-DF2": 0.0, "r²SCAN+rVV10": 0.0, "optB88-vdW": 0.0, "RPBE": 0.0}, {"member": "Al(CH3CH(CH2)CH3)3", "note": "With shared crowding, 50 K. TiCl3 leaves as fast as its vapour pressure in the model allows at 175 to 225 °C in rev-vdW-DF2; 200 to 275 °C in r²SCAN+rVV10; 225 to 300 °C in optB88-vdW. That rate is an upper bound, and the pressure can be several powers of ten off, so any etching, onset or end of growth there is unsure. Up to 400 °C the film is etched as TiCl3 in only some functionals (150 to 400 °C in RPBE), so that may be their error. At 150 °C that gas's vapour pressure is about 1e-7 Pa in rev-vdW-DF2, 1e-8 Pa in r²SCAN+rVV10, 1e-9 Pa in optB88-vdW and 1e9 Pa in RPBE. In rev-vdW-DF2 at 200 to 375 °C a dose converts or removes nearly all of the main solid in the one layer within reach, so with a deeper reach it might go on.", "rev-vdW-DF2": 0.0, "r²SCAN+rVV10": 0.0, "optB88-vdW": 0.0, "RPBE": 0.0}, {"member": "Al(N(CH3)2)3 and then H2", "note": "TiCl3 leaves as fast as its vapour pressure in the model allows at 175 to 200 °C in rev-vdW-DF2; 200 to 250 °C in r²SCAN+rVV10; 225 to 275 °C in optB88-vdW. That rate is an upper bound, and the pressure can be several powers of ten off, so any etching, onset or end of growth there is unsure. In rev-vdW-DF2 at 350 to 400 °C a dose converts or removes nearly all of the main solid in the one layer within reach, so with a deeper reach it might go on. Near or below the simulated amounts of C* and N*, DFT's layers rebuild the face or react, so their saturation is unsure, and a real face may go on reacting.", "rev-vdW-DF2": 0.0, "r²SCAN+rVV10": 0.0, "optB88-vdW": 0.0, "RPBE": 0.0}, {"member": "AlCl3 and then H2", "note": "TiCl3 leaves as fast as its vapour pressure in the model allows at 175 to 200 °C in rev-vdW-DF2; 200 to 275 °C in r²SCAN+rVV10; 225 to 300 °C in optB88-vdW. That rate is an upper bound, and the pressure can be several powers of ten off, so any etching, onset or end of growth there is unsure. In rev-vdW-DF2 at 275 to 400 °C a dose converts or removes nearly all of the main solid in the one layer within reach, so with a deeper reach it might go on. Near or below the simulated amounts of Cl*, DFT's layers rebuild the face or react, so their saturation is unsure, and a real face may go on reacting.", "rev-vdW-DF2": 0.0, "r²SCAN+rVV10": 0.0, "optB88-vdW": 0.0, "RPBE": 0.0}, {"member": "AlH(CH3)2", "note": "TiCl3 leaves as fast as its vapour pressure in the model allows at 175 to 225 °C in rev-vdW-DF2; 200 to 275 °C in r²SCAN+rVV10; 225 to 300 °C in optB88-vdW. That rate is an upper bound, and the pressure can be several powers of ten off, so any etching, onset or end of growth there is unsure. In rev-vdW-DF2 at 200 to 350 °C a dose converts or removes nearly all of the main solid in the one layer within reach, so with a deeper reach it might go on. Near or below the simulated amounts of C*, DFT's layers rebuild the face or react, so their saturation is unsure, and a real face may go on reacting.", "rev-vdW-DF2": 0.0, "r²SCAN+rVV10": 0.0, "optB88-vdW": 0.0, "RPBE": 0.0}, {"member": "AlH3(N(CH3)3)", "note": "No calculated solid limits how fast AlH2Cl, AlHCl2 and AlH3 can leave, so that volatility is assumed. TiCl3 leaves as fast as its vapour pressure in the model allows at 175 to 225 °C in rev-vdW-DF2; 200 to 275 °C in r²SCAN+rVV10; 225 to 300 °C in optB88-vdW. That rate is an upper bound, and the pressure can be several powers of ten off, so any etching, onset or end of growth there is unsure. In rev-vdW-DF2 at 225 to 375 °C a dose converts or removes nearly all of the main solid in the one layer within reach, so with a deeper reach it might go on. Near or below the simulated amounts of N*, DFT's layers rebuild the face or react, so their saturation is unsure, and a real face may go on reacting.", "rev-vdW-DF2": 0.0, "r²SCAN+rVV10": 0.0, "optB88-vdW": 0.0, "RPBE": 0.0}, {"member": "AlI3 and then H2", "note": "TiCl3 leaves as fast as its vapour pressure in the model allows at 175 to 200 °C in rev-vdW-DF2; 200 to 275 °C in r²SCAN+rVV10; 225 to 300 °C in optB88-vdW. That rate is an upper bound, and the pressure can be several powers of ten off, so any etching, onset or end of growth there is unsure. In rev-vdW-DF2 at 300 to 400 °C a dose converts or removes nearly all of the main solid in the one layer within reach, so with a deeper reach it might go on.", "rev-vdW-DF2": 0.0, "r²SCAN+rVV10": 0.0, "optB88-vdW": 0.0, "RPBE": 0.0}], "agreement": {"margin": 25.0, "all methods but RPBE": {"on_each_member's_sign": {"agree": 0, "disagree": 0, "too_close_to_tell": 10}, "on_each_pair's_order": {"agree": 0, "disagree": 0, "too_close_to_tell": 45}}, "all methods": {"on_each_member's_sign": {"agree": 0, "disagree": 0, "too_close_to_tell": 10}, "on_each_pair's_order": {"agree": 0, "disagree": 0, "too_close_to_tell": 45}}, "r²SCAN+rVV10 against rev-vdW-DF2": {"on_each_member's_sign": {"agree": 0, "disagree": 0, "too_close_to_tell": 10}, "on_each_pair's_order": {"agree": 0, "disagree": 0, "too_close_to_tell": 45}, "mean_difference": 0.0, "mean_absolute_difference_as_percent_of_the_mean_size": null, "mean_absolute_difference_in_changes_between_members_as_percent_of_their_mean_size": null}, "optB88-vdW against rev-vdW-DF2": {"on_each_member's_sign": {"agree": 0, "disagree": 0, "too_close_to_tell": 10}, "on_each_pair's_order": {"agree": 0, "disagree": 0, "too_close_to_tell": 45}, "mean_difference": 0.0, "mean_absolute_difference_as_percent_of_the_mean_size": null, "mean_absolute_difference_in_changes_between_members_as_percent_of_their_mean_size": null}, "RPBE against rev-vdW-DF2": {"on_each_member's_sign": {"agree": 0, "disagree": 0, "too_close_to_tell": 10}, "on_each_pair's_order": {"agree": 0, "disagree": 0, "too_close_to_tell": 45}, "mean_difference": 0.0, "mean_absolute_difference_as_percent_of_the_mean_size": null, "mean_absolute_difference_in_changes_between_members_as_percent_of_their_mean_size": null}}}]}